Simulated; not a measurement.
{"formula": "Fr2TaBr6", "space_group": "Fm-3m", "property": "magnetic ordering temperature, exchange couplings and magnons", "method": {"name": "r²SCAN+rVV10 fit to collinear orders' energies, with a classical Monte Carlo", "program": "The DFT code and UppASD 6.0.2", "known_error": "On insulators in our tests, it came within a quarter of the measured ordering temperature for 8 of 17, and was mostly too high."}, "notes": ["The couplings are from the energies of collinear orders, with the relaxed crystal held. 8 runs were made, in cells of up to 36 atoms. The k-meshes have 16 to 36 points. The order's distortion, which is averaged out of the structure, is left out of these runs too. It lowers the calculated order, so the model can understate that order's stability and its ordering temperature.", "The Curie–Weiss temperature is much rougher than an ordering temperature, and can have the wrong sign where couplings compete.", "With the same couplings, quantum spins S would have mean-field and Curie–Weiss temperatures (S + 1)/S times as large as these classical ones.", "The values leave out spin–orbit coupling.", "The remaining notes are on the crystal's structure and ground state.", "Nearly all the compounds of Fr from which the hull is built are copies of like elements' compounds, so a missing competing phase is likelier than usual.", "Without a U, the gap in r²SCAN+rVV10 of a compound with moments on an open d shell can be several times too narrow.", "The magnetic orders were compared without spin–orbit coupling, which is strong on Ta, and can change which is lowest.", "r²SCAN+rVV10 can choose the wrong magnetic order, or give one to a crystal that really has none."], "caution": "Some of these results are doubtful; see the notes after them.", "structure": {"cell": {"a": 10.806}, "sites": [["Fr", "8c", 0.25, 0.25, 0.25], ["Ta", "4a", 0, 0, 0], ["Br", "24e", 0.2383, 0, 0]], "relaxed_in": "r²SCAN+rVV10", "starting_structure": "a guess, made by putting other elements into another crystal's structure, with its cell estimated from like compounds, by learned potentials and a fit to DFT's volumes"}, "values": {"curie_temperature_K": null}, "ground_state": {"method": "r²SCAN+rVV10", "program": "dft", "energy_above_hull_meV_per_atom": 0, "magnetic_order": "ferromagnetic"}, "notes_on_the_results": {"notes": ["The fit is too poor for any of the figures below to be given as a value. Such a misfit comes from couplings of more than two spins, from orbitals that are filled differently in different orders, or from longer couplings than could be fitted.", "They are fitted to E = −Σ J e·e over pairs of unit vectors, so a positive J favours parallel spins. There is 1 coupling, out to 7.6 Å, which takes in those of longer bonds. The fit misses the energies by 44 meV per spin, where those energies span 89 meV per spin. The spins are Ta 1.0 μB, by the orders' net moments.", "The chief couplings in meV, each with the first atom's number of such neighbours: Ta–Ta +1.88 (12 at 7.64 Å).", "All of one atom's couplings add up to: Ta +22.5 meV.", "In the model this order is stable against every small turn, so no spiral, canting or other order lies lower.", "In a classical Monte Carlo (UppASD) it orders at 70 K, against 87 K in mean field. The Curie–Weiss temperature is +87 K for these classical spins.", "Magnons, by UppASD's linear spin-wave theory without anisotropy: their band is 60 meV wide, and the stiffness D of ħω = Dq² is 438 meV Å². That is an exchange stiffness A of 0.56 pJ/m.", "The remaining notes are on the crystal's structure and ground state.", "A distortion to a lower symmetry strains the crystal by up to 0.6% and shifts atoms by up to 0.02 Å, which is averaged out in the structure that is given."]}, "run_times": {"this_property": ["r²SCAN+rVV10 single point, 8 runs (spin-polarised): from 26 s (18 atoms, 36 k-points) to 4.9 min (36 atoms, 16 k-points) on 16 vCPUs (Intel Xeon), summing to 15 min.", "UppASD, classical Heisenberg Monte Carlo temperature scan with the model's ground state and spin waves (1 spin and 6 couplings per cell, supercells of some thousands of spins): 30 s on 16 vCPUs (AMD EPYC).", "Together these used 4.1 vCPU-hours."]}}